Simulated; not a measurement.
{"material": "I-42d CuAlS₂(110) on P2₁/m HfS₃(001)", "family": "junctions of semiconductors and insulators", "design": {"substrate": "HfS3", "film": "CuAlS2", "fit": 1}, "method": "One abrupt interface between two stoichiometric slabs in vacuum, at 0 K, with the film strained to the substrate. Indices are on the axes of each space group's standard setting. Each crystal was relaxed beforehand in r²SCAN+rVV10 in VASP. The learned potential PET-MAD ranked its faces and endings, and with D3 chose the arrangement, and but for magnetic metals and some other magnets set the film's thinning and inner displacements and each slab's far face, which DFT holds as they are. r²SCAN+rVV10 in our DFT code (PAW, 480 eV, dipole correction) relaxed up to 6 Å on each side of the interface, and the same atoms of each slab alone, for up to three pairs of endings. The values are those of the pair with the highest work of separation less the cost of its two cuts, which is the potential's less what the bare slabs gain in DFT. Band edges are those of the unstrained bulk crystals in HSE06, plus any spin–orbit shift from r²SCAN in VASP, lined up by the atoms' potentials in each slab's middle, and followed to the interface along any field there.", "check_against_measurements": {"summary": "The valence offsets were compared with published measurements on 103 pairs, whatever face was measured, and the conduction offsets on 40, many of them derived from measured gaps. They were 0.91 and 0.93 eV off (root mean square). Half of the valence offsets were within 0.38 eV, but 19 missed by over 1 eV, and the worst by 3.9 eV. Sorted afterwards, those with a face that is said to be made neutral by a partly filled plane, or with a warning of a field, did no better than predicting no change, and those with a gap of over 6 eV were about 1.2 eV off. The work and the dipole are unchecked. About a fifth of the library was added after this comparison: most of its magnets, ordered alloys and semimetals, every crystal of over 24 atoms, and those with Pr, Nd or a noble gas.", "properties": {"valence offset": {"bar": "missed, with a mean error in a change of 0.92 eV, against a bar of 0.35 and 1.76 for predicting no change", "least_change_taken_as_resolved": "0.95 eV"}, "conduction offset": {"bar": "missed, with a mean error in a change of 0.70 eV, against a bar of 0.35 and 1.42 for predicting no change", "least_change_taken_as_resolved": "0.95 eV"}}}, "known_limit": "Our DFT code often warns that a k-mesh, which is shifted off Γ, lacks the crystal's symmetry. For 107 bulk crystals with that warning, the HSE06 gaps were within 0.1 eV of VASP's. Its effect on the slabs is untested.", "warnings": ["Nothing tests how far the two crystals would react in time, or whether this interface could be grown. Other faces, endings or oxygen contents can give very different values."], "caution": "Some of these results are doubtful; see the notes after them.", "substrate": {"formula": "HfS3", "space_group": "P2_1/m", "lattice_lengths_A": [5.096, 3.591, 8.996], "face": "(001)", "cells_in_the_ending": 1, "outer_planes_before_relaxing": "S₂, Hf at 1.6 Å, S at 2.5 Å", "on_the_relaxed_bare_face": "each element's outermost atom lies at a depth of 0.0 Å for S and 1.6 Å for Hf", "hse06_gap_eV": 1.94, "r2scan_rvv10_gap_without_spin_orbit_coupling_eV": 1.41, "spin_orbit_coupling_included": true, "bare_ionisation_energy_eV": 6.54, "bare_electron_affinity_eV": 4.6}, "film": {"formula": "CuAlS2", "space_group": "I-42d", "lattice_lengths_A": [5.277, 5.277, 10.446], "face": "(110)", "cells_in_the_ending": 1, "outer_planes_before_relaxing": "CuAlS₂, CuAlS₂ at 1.9 Å", "on_the_relaxed_bare_face": "each element's outermost atom lies at a depth of 0.0 Å for S, 0.9 Å for Al and 1.0 Å for Cu", "note": "The lattice lengths are the unstrained crystal's, and the bare levels the strained film's.", "hse06_gap_eV": 3.14, "r2scan_rvv10_gap_without_spin_orbit_coupling_eV": 2.24, "spin_orbit_coupling_included": true, "bare_ionisation_energy_eV": 6.35, "bare_electron_affinity_eV": 3.21}, "fit": "1 cell of CuAlS₂(110) on 2 of HfS₃(001), with [1-1-1] along [1-10], in 36.6 Å² and 88 atoms; the film is strained by −2.4% and −3.8% in the plane and +2.7% along its normal", "values": {"valence_offset_eV": 0.96, "conduction_offset_eV": 2.16, "work_of_separation_J_per_m2": 0.28, "shortest_distance_across_A": 2.34, "interface_dipole_eV": 0.77, "alignment": "staggered (type II), with the lower conduction edge in HfS₃ and the higher valence edge in CuAlS₂"}, "standard_errors": {"valence_offset_eV": 0.2, "conduction_offset_eV": 0.2, "interface_dipole_eV": 0.2}, "definitions": {"valence_offset_eV": "The film's valence edge less the substrate's.", "conduction_offset_eV": "The film's conduction edge less the substrate's.", "work_of_separation_J_per_m2": "The energy to part the interface into two relaxed slabs, with the film still strained.", "shortest_distance_across_A": "The shortest distance between an atom of the substrate and one of the film.", "interface_dipole_eV": "How far joining raises the film's levels against the substrate's, from where a common vacuum level puts them.", "standard_errors": "Rough allowances for tied endings, a field in a slab, charge in r²SCAN's bands or a semimetal's gap on the k-mesh. They aren't statistical, and leave out the method's own error."}, "search": ["the learned potential PET-MAD, with D3's dispersion, relaxed 32 placings, and has a work of separation of 0.44 J/m² for this one", "HfS₃ ends, before relaxing and in one cell of its face, in S₂, Hf at 1.6 Å, S at 2.5 Å", "CuAlS₂ ends, before relaxing and in one cell of its face, in CuAlS₂, CuAlS₂ at 1.9 Å"], "other_endings": [], "bonding": "shortest distance across 2.34 Å (Cu–S, the film's atom first); contacts within 1.17 times their covalent radii and 0.7 Å of both atoms' shortest: Cu–S 2.7 per nm² at 2.34 Å, Al–S 2.7 per nm² at 2.60 Å", "structure": {"cell_A": [[3.591, 5.096, 0.0], [-3.591, 5.096, 0.0], [0.0, 0.0, 57.6]], "symbols": "S S Hf S S Hf S S S S Hf S S Hf S S S S Hf S S Hf S S S S Hf S S Hf S S S S Hf S S Hf S S S S Hf S S Hf S S S Cu Al S S Cu Al S S Cu Al S S Cu Al S S Cu Al S S Cu Al S S Cu Al S S Cu Al S S Cu Al S S Cu Al S", "substrate_atoms": 48, "positions_from_the_learned_potential_A": [[0.9, 4.94, 6.93], [0.89, 1.92, 6.94], [-0.9, 5.97, 8.49], [-0.9, 8.52, 9.39], [-2.69, 5.97, 10.34], [0.9, 3.42, 11.24], [-0.9, 7.48, 12.78], [2.69, 4.45, 12.8], [-2.69, 6.12, 15.84], [0.9, 3.1, 15.85], [-0.9, 7.15, 17.4], [2.69, 4.6, 18.3], [0.9, 2.05, 19.25], [0.9, 4.6, 20.15], [-0.9, 8.65, 21.7], [-0.9, 5.63, 21.72], [0.9, 2.2, 24.76], [0.9, 4.28, 24.77], [-0.9, 8.33, 26.32], [-0.89, 5.78, 27.21], [0.91, 3.23, 28.18], [-2.67, 5.8, 29.05], [2.7, 4.68, 30.48], [-0.9, 6.67, 30.81], [-2.69, 4.94, 6.93], [0.89, 7.01, 6.94], [2.69, 5.97, 8.49], [-0.9, 3.43, 9.39], [0.9, 5.97, 10.34], [0.9, 8.52, 11.24], [-0.9, 2.38, 12.78], [-0.9, 4.45, 12.8], [0.9, 6.12, 15.84], [0.9, 8.19, 15.85], [-0.9, 2.05, 17.4], [-0.9, 4.6, 18.3], [0.9, 7.15, 19.25], [-2.69, 4.6, 20.15], [-0.9, 3.56, 21.7], [2.69, 5.63, 21.72], [0.9, 7.3, 24.76], [-2.69, 4.28, 24.77], [-0.9, 3.23, 26.32], [2.7, 5.79, 27.23], [0.89, 8.32, 28.18], [0.88, 5.79, 29.05], [-0.89, 4.63, 30.43], [-0.89, 1.64, 30.8], [-0.86, 6.16, 50.67], [0.8, 5.16, 49.66], [-2.55, 5.27, 49.73], [2.71, 6.21, 50.27], [0.81, 8.64, 48.35], [-0.94, 7.07, 48.58], [-0.95, 2.27, 48.36], [0.92, 3.49, 48.26], [2.67, 6.13, 46.45], [-2.71, 4.75, 46.43], [0.9, 4.78, 46.43], [-0.89, 6.12, 46.44], [0.89, 3.57, 44.55], [-0.91, 2.2, 44.53], [-0.92, 7.33, 44.52], [0.87, 8.65, 44.49], [-0.92, 6.1, 42.64], [0.89, 4.74, 42.6], [-2.71, 4.78, 42.61], [2.69, 6.11, 42.58], [0.89, 8.66, 40.72], [-0.91, 7.29, 40.7], [-0.92, 2.23, 40.69], [0.87, 3.55, 40.66], [2.67, 6.1, 38.8], [-2.71, 4.74, 38.77], [0.88, 4.78, 38.78], [-0.91, 6.11, 38.75], [0.88, 3.54, 36.92], [-0.92, 2.15, 36.82], [-0.91, 7.32, 36.84], [0.88, 8.65, 36.86], [-0.9, 6.08, 34.98], [0.87, 4.66, 34.96], [-2.7, 4.76, 34.95], [2.68, 6.07, 34.9], [0.91, 8.68, 33.08], [-0.94, 7.36, 33.1], [-0.8, 2.42, 33.16], [0.94, 3.66, 32.99]], "relaxed_positions_A": [[0.9, 4.94, 6.93], [0.89, 1.92, 6.94], [-0.9, 5.97, 8.49], [-0.9, 8.52, 9.39], [-2.69, 5.97, 10.34], [0.9, 3.42, 11.24], [-0.9, 7.48, 12.78], [2.69, 4.45, 12.8], [-2.69, 6.12, 15.84], [0.9, 3.1, 15.85], [-0.9, 7.15, 17.4], [2.69, 4.6, 18.3], [0.9, 2.05, 19.25], [0.9, 4.6, 20.15], [-0.9, 8.65, 21.7], [-0.9, 5.63, 21.72], [0.9, 2.2, 24.76], [0.9, 4.28, 24.77], [-0.9, 8.33, 26.32], [-0.9, 5.79, 27.22], [0.91, 3.23, 28.18], [-2.68, 5.79, 29.08], [2.69, 4.65, 30.47], [-0.9, 6.63, 30.87], [-2.69, 4.94, 6.93], [0.89, 7.01, 6.94], [2.69, 5.97, 8.49], [-0.9, 3.43, 9.39], [0.9, 5.97, 10.34], [0.9, 8.52, 11.24], [-0.9, 2.38, 12.78], [-0.9, 4.45, 12.8], [0.9, 6.12, 15.84], [0.9, 8.19, 15.85], [-0.9, 2.05, 17.4], [-0.9, 4.6, 18.3], [0.9, 7.15, 19.25], [-2.69, 4.6, 20.15], [-0.9, 3.56, 21.7], [2.69, 5.63, 21.72], [0.9, 7.3, 24.76], [-2.69, 4.28, 24.77], [-0.9, 3.23, 26.32], [2.7, 5.8, 27.23], [0.89, 8.32, 28.18], [0.89, 5.79, 29.07], [-0.89, 4.59, 30.41], [-0.89, 1.61, 30.82], [-0.85, 6.17, 50.72], [0.81, 5.17, 49.71], [-2.55, 5.28, 49.78], [2.71, 6.22, 50.31], [0.81, 8.65, 48.4], [-0.94, 7.07, 48.63], [-0.95, 2.27, 48.41], [0.92, 3.5, 48.3], [2.67, 6.14, 46.5], [-2.71, 4.76, 46.47], [0.9, 4.79, 46.47], [-0.89, 6.13, 46.49], [0.89, 3.57, 44.59], [-0.91, 2.21, 44.58], [-0.92, 7.34, 44.57], [0.87, 8.66, 44.54], [-0.92, 6.11, 42.68], [0.89, 4.75, 42.65], [-2.71, 4.79, 42.65], [2.69, 6.12, 42.63], [0.89, 8.67, 40.76], [-0.91, 7.3, 40.75], [-0.92, 2.24, 40.74], [0.87, 3.56, 40.71], [2.67, 6.11, 38.85], [-2.7, 4.75, 38.82], [0.88, 4.79, 38.82], [-0.9, 6.12, 38.8], [0.88, 3.55, 36.95], [-0.93, 2.19, 36.89], [-0.91, 7.33, 36.9], [0.87, 8.67, 36.89], [-0.91, 6.11, 35.01], [0.85, 4.68, 35.0], [-2.72, 4.79, 34.99], [2.66, 6.09, 34.95], [0.91, 8.72, 33.1], [-0.94, 7.36, 33.1], [-0.8, 2.48, 33.27], [0.94, 3.7, 33.0]], "largest_force_eV_per_A": 0.023}, "notes_on_the_results": {"warnings": ["In the slab of CuAlS₂, the elements' potentials have shifted from the bulk's by amounts that differ by 0.26 eV, and their mean places its edges.", "In r²SCAN's narrower gaps the two crystals' bands overlap, so charge that passes between them may make the offsets too small."]}, "run_times": ["structure search with the learned potential PET-MAD and D3 (88 atoms): 182 s on 16 vCPUs (AMD EPYC).", "r²SCAN+rVV10 potentials and edges of a bulk crystal in our DFT code, 2 runs (8 atoms): 6 to 7 s each on 16 vCPUs (AMD EPYC, Intel Xeon).", "HSE06 band edges of a bulk crystal in our DFT code, 2 runs (8 atoms): 13 to 15 s each on 16 vCPUs (AMD EPYC, Intel Xeon).", "r²SCAN+rVV10 relaxation of a slab in our DFT code, 3 runs (40 to 88 atoms): 105 to 503 s each on 16 vCPUs (Intel Xeon).", "r²SCAN+rVV10 single point of a slab in our DFT code, 3 runs (40 to 88 atoms): 56 to 103 s each on 16 vCPUs (Intel Xeon)."]}